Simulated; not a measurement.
{"series": "Pairs of a vacancy of As with a defect on a site of As in zinc-blende GaAs, at the charge -2", "what_changes": "the partner", "about": "These values are gathered from the members' own records, and the series may have further members that aren't given here. A pair of members is compared in the methods that have both. The methods disagree on it if two put it in opposite orders, each by more than any stated margin, and it's otherwise too close to tell if one is within that margin. Signs are counted likewise. A percentage is null where the mean size is within the margin. Agreement between methods doesn't show that they're right.", "quantities": [{"quantity": "the relaxation volume with the Fermi level tied to the valence band's edge, in Å³", "methods_and_checks": ["Plane-wave PAW DFT, from supercells' stresses, with each method on its own lattice. Against measurements, and as a share of their mean size, HSE06 missed the volumes of 12 dopants in Si, Ge, GaAs and diamond by 20% on average, the pressure shifts of 16 levels in Si, Ge, GaAs and InP by 19%, and the traceless dipoles of 6 defects in Si and diamond by 26%, with every clear sign right. Most of those levels' shifts are largely the band's own. No other host was checked, and so no oxide or nitride."], "members": [{"member": "C on a site of As", "note": "In the search this pair lay above its separated parts at every Fermi level, so it isn't bound, and would last only while they can't move.", "HSE06": -49.4, "DD-r²SCAN": -48.0, "r²SCAN": -48.7}, {"member": "Si on a site of As", "note": "In the search this pair lay above its separated parts at every Fermi level, so it isn't bound, and would last only while they can't move.", "HSE06": -26.3, "DD-r²SCAN": -25.7, "r²SCAN": -26.3}], "agreement": {"margin": 0.7, "all methods": {"on_each_member's_sign": {"agree": 2, "disagree": 0}, "on_each_pair's_order": {"agree": 1, "disagree": 0}}, "DD-r²SCAN against HSE06": {"on_each_member's_sign": {"agree": 2, "disagree": 0}, "on_each_pair's_order": {"agree": 1, "disagree": 0}, "mean_difference": 1.0, "mean_absolute_difference_as_percent_of_the_mean_size": 2.6, "mean_absolute_difference_in_changes_between_members_as_percent_of_their_mean_size": 3.5}, "r²SCAN against HSE06": {"on_each_member's_sign": {"agree": 2, "disagree": 0}, "on_each_pair's_order": {"agree": 1, "disagree": 0}, "mean_difference": 0.35, "mean_absolute_difference_as_percent_of_the_mean_size": 0.9, "mean_absolute_difference_in_changes_between_members_as_percent_of_their_mean_size": 3.0}}}]}